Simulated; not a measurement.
{"formula": "Ba4AgGaS6", "space_group": "P2_1/c", "property": "orbital make-up of the electronic states", "method": {"name": "r²SCAN+rVV10, with Löwdin's projections of the states", "program": "our DFT code", "known_error": "In our tests on 61 crystals, our DFT code and VASP agreed within 0.05 eV on a centre and 1 point on a share nine times in ten, but another choice of orbitals often changes a share by 10 to 60% of itself, and typically moves a centre by 0.1 eV, or by 0.3 for an early metal's d and 0.7 for a metal's p."}, "notes": ["Our DFT code projects the states on free atoms' orbitals, made orthogonal by Löwdin's method, and our own script averages over energy, so counts and shares are approximate.", "A shell's centre is the mean energy of the middle 80% of its filled states, over all its element's atoms, and its marks are the means around their 10% and 90% points. Its count includes its share of the bonds, so a formally empty shell has one too.", "Energies are from the valence-band top, and states are counted down to −12 eV, or −17 for Ba 5p, Ga 4s, Ga 4p and S 3p. A shell may have gaps between its marks, so its centre is a mean and needn't be a level. Weight in a distant band can pull a mark far out, and the centre too.", "The shares of the highest filled and the lowest empty state are means over any states that are degenerate with them. Those within 0.3 eV can differ, since a flatter band nearby can outweigh that state.", "The rest of the states lies in shells that aren't named, such as most elements' outer s, or in no orbital, as between the atoms. Most metals' empty p shells aren't projected on, so their neighbours' counts and shares take in part of that weight.", "The empty d shell of Ba is projected on for the shares, and not for the counts.", "The d shell of Ba is wide enough to take in part of the neighbours' states, so its weight in the filled states can be too high.", "These states are calculated without spin–orbit coupling, which would split Ba 5p.", "The remaining notes are on the crystal's structure and ground state.", "r²SCAN+rVV10 puts Cu's and Ag's filled d levels too high, so such a compound's gap is typically 0.6 to 1.1 eV too narrow, and can close."], "values": {"filled_shells": {"Ag 4d": {"electrons_per_atom": 9.9, "centre_eV": -3.11, "lower_mark_eV": -3.7, "upper_mark_eV": -1.0}, "Ba 5p": {"electrons_per_atom": 6.0, "centre_eV": -12.08, "lower_mark_eV": -12.9, "upper_mark_eV": -10.9}, "Ga 4s": {"electrons_per_atom": 1.0, "centre_eV": -7.8, "lower_mark_eV": -13.5, "upper_mark_eV": -5.5}, "Ga 4p": {"electrons_per_atom": 1.8, "centre_eV": null, "lower_mark_eV": null, "upper_mark_eV": -2.5}, "S 3p": {"electrons_per_atom": 5.2, "centre_eV": -1.78, "lower_mark_eV": -3.9, "upper_mark_eV": -0.5}}, "shares_within_0.3_eV_of_the_valence_band_top_percent": {"S 3p": 75, "Ag 4d": 14, "Ba 5d": 7, "the rest": 4}, "shares_within_0.3_eV_of_the_conduction_band_bottom_percent": {"Ba 5d": 55, "S 3p": 9, "Ga 4s": 6, "Ga 4p": 5, "Ag 4d": 1, "the rest": 24}, "shares_of_the_highest_filled_state_percent": {"S 3p": 78, "Ag 4d": 12, "Ba 5d": 6, "the rest": 3}, "shares_of_the_lowest_empty_state_percent": {"Ba 5d": 77, "Ga 4p": 5, "S 3p": 4, "Ga 4s": 1, "Ag 4d": 1, "the rest": 12}}, "structure": {"cell": {"a": 8.636, "b": 8.776, "c": 17.66, "beta": 104.19}, "sites": [["Ag", "4e", 0.0594, 0.1281, 0.3657], ["Ba", "4e", 0.098, 0.7486, 0.4593], ["Ba", "4e", 0.2192, 0.5804, 0.7125], ["Ba", "4e", 0.2573, 0.0798, 0.7871], ["Ba", "4e", 0.3946, 0.2389, 0.0428], ["Ga", "4e", 0.4446, 0.6271, 0.1349], ["S", "4e", 0.0154, 0.691, 0.2812], ["S", "4e", 0.0962, 0.1125, 0.9328], ["S", "4e", 0.2004, 0.5019, 0.1012], ["S", "4e", 0.3477, 0.0011, 0.3983], ["S", "4e", 0.4129, 0.6374, 0.5758], ["S", "4e", 0.4916, 0.1768, 0.2335]], "relaxed_in": "r²SCAN+rVV10", "starting_structure": "a guess, made by putting other elements into another crystal's structure, and relaxing or resizing it with learned potentials"}, "ground_state": {"method": "r²SCAN+rVV10", "program": "our DFT code", "energy_above_hull_meV_per_atom": 0, "magnetic_order": "none"}, "notes_on_the_results": {"notes": ["Part of Ga 4p lies far down, among the s bands, which pull its lower mark down to −12.8 eV, and can pull its centre too, which comes out at −6.44 eV, so neither is given as a value.", "The highest energy at which Ba 5p holds most of the states is −11.50 eV, with no empty range between that and the next filled states."]}, "run_times": {"this_property": ["Our DFT code, r²SCAN+rVV10 single point with density of states, 2 runs (48 atoms, 3×3×3 k-mesh, 196-point k-mesh for the density of states): 5.2 to 6.1 min each on 16 vCPUs (AMD EPYC).", "Of these, the runs added for the analysis of the shells (methods run: r²SCAN+rVV10) used 83 vCPU-minutes.", "Of these, the runs added for the analysis of the band edges (methods run: r²SCAN+rVV10) used 98 vCPU-minutes.", "A calculation may also rest on runs that weren't added for it."]}}